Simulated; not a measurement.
{"title": "Diffusion of F through RhAl, as an interstitial", "series": ["F in intermetallic compounds, between the sites", "Light impurities in RhAl, between the sites"], "method": "Plane-wave PAW DFT in VASP 6.6.1, in a neutral periodic cell of the ideal crystal, of fixed size, with no spin–orbit coupling. The supercells have no spin, though PBEsol tested the guest's main structures for a moment. The learned potentials PET-OMat-S 1.0 and PET-MAD-S 1.6 proposed structures and shaped the optimiser's steps, and give none of the values. r²SCAN relaxed them with quicker settings: a coarse 2×2×2 k-mesh, a smearing of 0.2 eV, a cutoff of 400 eV, and softer PAW datasets, some with fewer semicore shells. Those also gave the guest's force constants, by central differences with the host held still. Its final energies are single points at 500 eV, with the recommended or harder datasets, on a 5×5×5 mesh in the coarse mesh's density (Harris's energy), extrapolated from a smearing of 0.1 eV to none. For those each structure was given any symmetry that it had within 0.1 Å, and stretched to those datasets' lattice, which was relaxed at 800 eV. r²SCAN+rVV10, PBEsol and RPBE gave single points at those structures on the coarse mesh, stretched to each one's own lattice (for r²SCAN+rVV10 only to first order, by the pressure), and take r²SCAN's correction for the mesh and its force constants. Each relaxed its own gases and elements.", "search": "Between them the potentials found 5 forms and tried 26 paths. r²SCAN's runs on those that could matter numbered 4 for single points, 1 for relaxations and 1 for searches for saddles. Each new saddle that converged was followed down to its ends. Twenty random cases were searched again, harder and from another seed but with the same potentials. They gave no path that was over 0.02 eV (1%) lower. The guest may push out a host atom that stays near, but the crystal has no other defect. In a real film, grain boundaries are often much faster than the lattice.", "definitions": "A migration barrier is the highest saddle of the lowest path found on which the guest can travel without end in those directions, over its lowest form. Directions are on the conventional cell's three axes. The diffusivity is a lone interstitial's, from harmonic transition-state theory for each hop found, summed over the crystal's network of them. It counts only the guest's own vibrations, and leaves out the host's, tunnelling, recrossing, expansion, melting and changes of phase. The theory fails where a barrier is under a few kT, and an error of 0.1 eV is 0.75 decades at 400 °C. The activation energy and D₀ are those of the tangent to ln D against 1/kT. The permeability is the interstitials' steady flux times a film's thickness, with 1 bar of each named gas on one side and no guest on the other. It assumes a dilute solution, surfaces in equilibrium with the gases, and that no compound of the guest forms, so under a reactive gas it's only a coefficient, to be scaled down to the guest's real activity. A relaxation volume is the defect's swelling of the crystal at a fixed shape: the rise in the cell's pressure times its volume, over the bulk modulus for an even scaling of the perfect crystal. A free crystal's can differ much where the crystal is anisotropic or its atoms shift under pressure, and a small one even in sign. The strain energy is roughly what the even swelling would release, and hasn't been taken off.", "known_errors": "We found no sound measurement for this sort of guest and host, so these values are unchecked. In tests, a still finer mesh moved barriers by up to 0.04 eV (3%) in eight cases, harder datasets at 600 eV by up to 0.01 eV (1%) in six, and a self-consistent density by as much in five. The fine mesh's own correction can be 0.2 eV (about 10%), so the path that the coarse one chose may not be quite the lowest. The cell's size wasn't tested. Relaxation volumes come from the coarse mesh, and were up to 12% off for five interstitials, and probably about 20% for copper's vacancy, though one doubtful test gave 50%. A hop that seemed to lie well under the highest had only one single point, which can miss its top.", "host": {"name": "RhAl", "structure": "CsCl type", "space_group": "Pm-3m (221)", "r²SCAN lattice constants, Å": [2.979, 2.979, 2.979], "r²SCAN bulk modulus, under a uniform stretch with no relaxation, GPa": 214, "supercell": "108 sites, about 13 Å or more from their images", "formation energy, eV per atom": {"r²SCAN": -1.17, "r²SCAN+rVV10": -1.16, "PBEsol": -1.09, "RPBE": -1.07}, "r²SCAN mean Bader charges, e": {"Rh": -2.08, "Al": 2.08}}, "traps": "In r²SCAN, the Al vacancy binds this guest by 1.49 eV. In r²SCAN, the Rh vacancy binds this guest by 2.74 eV. With vacancies in equilibrium, r²SCAN has at most about 10^-7 of the guests as interstitials at 400 °C. So a measured diffusivity would be that much lower, unless the guest moves faster with vacancies, which wasn't calculated. Such traps lower the effective diffusivity, but not the steady permeation by interstitials.", "values": {"migration barrier in all three dimensions, eV": {"static": {"r²SCAN": 0.63, "r²SCAN+rVV10": 0.62, "PBEsol": 0.43, "RPBE": 0.48}, "with zero-point energies": {"r²SCAN": 0.62, "r²SCAN+rVV10": 0.61, "PBEsol": 0.42, "RPBE": 0.48}}, "agreement": "r²SCAN, r²SCAN+rVV10, PBEsol and RPBE put the lowest static barrier from 0.43 to 0.63 eV, a spread of 32% of r²SCAN's value.", "diffusivity": {"log₁₀ D, with D in m²/s": {"100 °C": {"r²SCAN": -15.0, "r²SCAN+rVV10": -14.9, "PBEsol": -12.3, "RPBE": -13.0}, "400 °C": {"r²SCAN": -11.2, "r²SCAN+rVV10": -11.2, "PBEsol": -9.7, "RPBE": -10.1}, "800 °C": {"r²SCAN": -9.4, "r²SCAN+rVV10": -9.4, "PBEsol": -8.5, "RPBE": -8.8}}, "activation energy at 400 °C, eV": {"r²SCAN": 0.63, "r²SCAN+rVV10": 0.62, "PBEsol": 0.43, "RPBE": 0.48}, "log₁₀ D₀ at 400 °C, with D₀ in m²/s": {"r²SCAN": -6.5, "r²SCAN+rVV10": -6.5, "PBEsol": -6.5, "RPBE": -6.5}}, "log₁₀ of the permeability, in atoms m⁻¹ s⁻¹": {"under F₂": {"100 °C": {"r²SCAN": -2.1, "r²SCAN+rVV10": -1.9, "PBEsol": -2.4, "RPBE": -4.0}, "400 °C": {"r²SCAN": 7.0, "r²SCAN+rVV10": 7.1, "PBEsol": 6.8, "RPBE": 5.9}, "800 °C": {"r²SCAN": 11.2, "r²SCAN+rVV10": 11.3, "PBEsol": 11.1, "RPBE": 10.5}}, "under HF and H₂": {"100 °C": {"r²SCAN": -39.5, "r²SCAN+rVV10": -39.2, "PBEsol": -39.5, "RPBE": -39.8}, "400 °C": {"r²SCAN": -13.9, "r²SCAN+rVV10": -13.8, "PBEsol": -13.9, "RPBE": -14.1}, "800 °C": {"r²SCAN": -2.0, "r²SCAN+rVV10": -1.9, "PBEsol": -2.0, "RPBE": -2.1}}}}, "the lowest form, in r²SCAN": {"form": "The guest lies 1.49 Å from the nearest site, which is one of Al.", "guest's nearest atoms' distances, Å": {"Al": [1.77, 1.77]}, "guest's Bader charge, e": -0.99, "guest's Bader volume, Å³": 8.5, "quanta of the guest's vibrations, meV": [34, 34, 67], "relaxation volume, Å³": 14.3, "strain energy of the fixed cell, eV": 0.1, "atoms around the guest (x y z from it, Å)": "Al 0.00 0.00 1.77; Al 0.00 0.00 -1.77; Rh 1.67 -1.67 0.00; Rh -1.67 1.67 0.00; Rh -1.67 -1.67 0.00; Rh 1.67 1.67 0.00; Al -2.99 0.00 -1.46; Al 0.00 -2.99 -1.46; Al 0.00 -2.99 1.46; Al -2.99 0.00 1.46; Al 0.00 2.99 -1.46; Al 2.99 0.00 -1.46; Al 2.99 0.00 1.46; Al 0.00 2.99 1.46"}, "the highest saddle for travel in all three dimensions, in r²SCAN": {"on a hop in which": "the guest moves 2.11 Å", "form": "The guest lies 1.5 Å from the nearest site, which is one of Al.", "guest's nearest atoms' distances, Å": {"Al": [1.77, 2.26, 2.26], "Rh": [2.06, 2.06]}, "guest's Bader charge, e": -0.95, "guest's Bader volume, Å³": 8.4, "quanta of the guest's vibrations across the path, meV": [54, 66], "relaxation volume, Å³": 14.8, "strain energy of the fixed cell, eV": 0.1, "atoms around the guest (x y z from it, Å)": "Al 1.25 0.00 1.25; Rh -0.50 -1.94 -0.50; Rh -0.50 1.94 -0.50; Al -1.98 0.00 1.10; Al 1.10 0.00 -1.98; Al -1.94 0.00 -1.94; Rh -0.44 1.51 2.55; Rh -0.44 -1.51 2.55; Rh 2.55 1.51 -0.44; Rh 2.55 -1.51 -0.44; Al 1.07 -3.03 1.07; Al 1.07 3.03 1.07"}, "path": {"about": "These hops can be repeated without end, with any steps between forms that differ by under 0.35 Å, which are taken to have no barrier and aren't listed. Energies here are r²SCAN's with the quicker settings, which can be 0.1 eV or more off, over form A, which is the lowest. A form with no energy wasn't fully relaxed in DFT, and its shape may be a learned potential's.", "forms": {"A": {"energy, eV": 0.0, "form": "The guest lies 1.49 Å from the nearest site, which is one of Al.", "guest's nearest atoms' distances, Å": {"Al": [1.77, 1.77]}}}, "hops": [{"from": "A", "to": "A", "in which": "the guest moves 2.11 Å", "top, eV": 0.57}]}, "run_times": ["a perfect crystal, relaxed in r²SCAN in VASP, 4 runs (1 to 2 atoms): 44 to 87 s each on 32 vCPUs (AMD EPYC, Intel Xeon).", "a perfect crystal, relaxed in PBEsol in VASP, 3 runs (1 to 2 atoms): 27 to 45 s each on 32 vCPUs (AMD EPYC).", "a perfect crystal, relaxed in RPBE in VASP, 3 runs (1 to 2 atoms): 27 to 59 s each on 32 vCPUs (AMD EPYC).", "a perfect crystal, relaxed in r²SCAN+rVV10 in VASP, 3 runs (1 to 2 atoms): 52 to 92 s each on 32 vCPUs (AMD EPYC).", "a reference gas, relaxed in r²SCAN in VASP, with its vibrations, 3 runs (2 atoms): 197 to 355 s each on 16 vCPUs (AMD EPYC, Intel Xeon).", "a reference gas, relaxed in PBEsol in VASP, with its vibrations, 3 runs (2 atoms): 142 to 195 s each on 16 vCPUs (AMD EPYC, Intel Xeon).", "a reference gas, relaxed in RPBE in VASP, with its vibrations, 3 runs (2 atoms): 90 to 153 s each on 16 vCPUs (AMD EPYC).", "a reference gas, relaxed in r²SCAN+rVV10 in VASP, with its vibrations, 3 runs (2 atoms): 550 to 829 s each on 16 vCPUs (AMD EPYC).", "single points in r²SCAN and r²SCAN+rVV10 in VASP, with Bader charges by critic2, and r²SCAN's levels on the fine mesh, 3 runs (108 to 109 atoms): 2,044 to 3,300 s each on 32 vCPUs (AMD EPYC, Intel Xeon).", "a PBEsol single point in VASP, on the coarse mesh, 3 runs (108 to 109 atoms): 628 to 974 s each on 16 vCPUs (AMD EPYC, Intel Xeon).", "a RPBE single point in VASP, on the coarse mesh, 3 runs (108 to 109 atoms): 587 to 1,059 s each on 16 vCPUs (AMD EPYC, Intel Xeon).", "a search for forms and paths with the learned potential PET-OMat-S 1.0, which only proposes structures (109 atoms): 381 s on 8 vCPUs (AMD EPYC).", "a search for forms and paths with the learned potential PET-MAD-S 1.6, which only proposes structures (109 atoms): 371 s on 8 vCPUs (AMD EPYC).", "the choice of the next runs, with any further paths from the learned potential PET-OMat-S 1.0, 3 runs: 1 to 2 s each on 4 vCPUs (AMD EPYC, Intel Xeon).", "a r²SCAN single point in VASP, to screen a proposed structure, 4 runs (109 atoms): 323 to 690 s each on 16 vCPUs (AMD EPYC, Intel Xeon).", "a r²SCAN relaxation in VASP, with the guest's force constants (109 atoms): 1,845 s on 32 vCPUs (Intel Xeon).", "a r²SCAN search for a saddle in VASP, with the guest's force constants and a descent to its ends (109 atoms): 4,175 s on 32 vCPUs (AMD EPYC).", "PBEsol single points in VASP, with and without spin, 2 runs (109 atoms): 1,285 to 1,523 s each on 16 vCPUs (AMD EPYC, Intel Xeon)."]}